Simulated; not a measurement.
{"formula": "Fr2TaSCl5", "space_group": "I4mm", "property": "effective masses", "method": {"name": "r²SCAN+rVV10 without spin–orbit coupling or phonons, as the bare bands' conductivity masses, averaged over each edge's carriers at 300 K", "program": "The DFT code and BoltzTraP2 26.3.1"}, "notes": ["A carrier's mass is the harmonic mean over directions.", "The distance to the next band is the least at one k-point, among the states within 0.1 eV of the edge.", "Spin–orbit coupling on its heavy atoms can change the masses markedly.", "Spin–orbit coupling splits a degenerate valence top, and can make the holes' density-of-states mass lighter.", "Coordinates of k are in the reciprocal axes of the conventional cell.", "The remaining notes are on the crystal's structure and ground state.", "Nearly all the compounds of Fr from which the hull is built are copies of like elements' compounds, so a missing competing phase is likelier than usual.", "The gap of a halide in r²SCAN+rVV10 is typically 25 to 35% too narrow, by our tests."], "caution": "Some of these results are doubtful; see the notes after them.", "structure": {"cell": {"a": 7.264, "c": 10.622}, "sites": [["Fr", "4b", 0, 0.5, 0], ["Ta", "2a", 0, 0, 0.2295], ["S", "2a", 0, 0, 0.022], ["Cl", "2a", 0, 0, 0.4733], ["Cl", "8c", 0.2331, 0.2331, 0.2527]], "relaxed_in": "r²SCAN+rVV10", "starting_structure": "a guess, made by putting other elements into another crystal's structure, with its cell estimated from like compounds, by learned potentials and a fit to DFT's volumes"}, "values": {"electron_mass_mₑ": 2.3, "electron_masses_by_direction_mₑ": {"in the ab plane": 1.6, "along c": 11}, "electron_density_of_states_mass_mₑ": 2.6, "effective_density_of_conduction_states_at_300_K_per_cm3": 1.1e+20, "conduction_bottom_at": "zone-boundary point k = (0, 0, 1)", "distance_to_the_next_conduction_band_eV": 0.64, "hole_mass_mₑ": 3.5, "hole_masses_by_direction_mₑ": {"in the ab plane": 4.2, "along c": 2.6}, "hole_density_of_states_mass_mₑ": 5.2, "effective_density_of_valence_states_at_300_K_per_cm3": 3e+20, "valence_top_at": "Γ", "distance_to_the_next_valence_band_eV": 0.0}, "ground_state": {"method": "r²SCAN+rVV10", "program": "dft", "energy_above_hull_meV_per_atom": 0, "magnetic_order": "none"}, "notes_on_the_results": {"notes": ["Two bands meet at the valence top, to within 5 meV."], "on_the_method": {"known_error": "We have no test on bands as narrow as its holes', whose masses depend strongly on the functional, and whose real carriers often hop as small polarons, while in our tests the electrons' masses of 12 semiconductors were 8% off HSE06's."}}, "run_times": {"this_property": ["r²SCAN+rVV10 single point with band energies (9 atoms, 75 k-points, bands at 27 k-points): 66 s on 4 vCPUs (Intel Xeon).", "r²SCAN+rVV10 single point with band energies, 4 runs (9 atoms, 75 k-points): from 20 s (bands at 60 k-points) to 69 s (bands at 320 k-points) on 16 vCPUs, summing to 2.4 min.", "BoltzTraP2, band interpolation and Boltzmann transport (9 atoms, 4 bands, 212 irreducible k-points): 4 s on 4 vCPUs (Intel Xeon).", "Together these used 44 vCPU-minutes."]}}